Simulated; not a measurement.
{"series": "Ordered monolayers: R = octadecyl; bare TiC(100); 4.29 molecules per nm²", "what_changes": "the head", "about": "These values are gathered from the members' own records, and the series may have further members that aren't given here. A pair of members is compared in the methods that have both. The methods disagree on it if two put it in opposite orders, each by more than any stated margin, and it's otherwise too close to tell if one is within that margin. Signs are counted likewise. A percentage is null where the mean size is within the margin. Agreement between methods doesn't show that they're right.", "quantities": [{"quantity": "the energy of the equation, per molecule, in eV", "methods_and_checks": ["Plane-wave PAW DFT in VASP 6.6.1, at 0 K with no vibrations. rev-vdW-DF2 relaxed the structures, and r²SCAN+rVV10, optB88-vdW and BEEF-vdW are single points on those. This slab is thin: with four more planes, two layers' changes of work function moved by 0.10 and 0.06 eV (5 and 19%), and the energy moved by at most 0.05 eV (4%). These calculations missed our marks against measured monolayers, as their changes of work function are off by 69 to 87%, mostly too negative, and their energies are unchecked. A second, harder search of 55 random layers found a packing over 0.1 eV lower for 3 of them, by up to 0.3 eV (16%). It moved their changes of work function, which depend strongly on the packing, by about 0.14 eV (12%) on average, and by up to 1.6 eV."], "members": [{"member": "R–COOH → RCOO* + ½ H₂", "rev-vdW-DF2": -2.51, "r²SCAN+rVV10": -2.52, "optB88-vdW": -3.29, "BEEF-vdW": -2.1}, {"member": "R–SH → RS* + ½ H₂", "rev-vdW-DF2": -2.17, "r²SCAN+rVV10": -2.2, "optB88-vdW": -2.75, "BEEF-vdW": -1.28}], "agreement": {"margin": 0.1, "all methods": {"on_each_member's_sign": {"agree": 2, "disagree": 0}, "on_each_pair's_order": {"agree": 1, "disagree": 0}}, "r²SCAN+rVV10 against rev-vdW-DF2": {"on_each_member's_sign": {"agree": 2, "disagree": 0}, "on_each_pair's_order": {"agree": 1, "disagree": 0}, "mean_difference": -0.02, "mean_absolute_difference_as_percent_of_the_mean_size": 0.9, "mean_absolute_difference_in_changes_between_members_as_percent_of_their_mean_size": 5.9}, "optB88-vdW against rev-vdW-DF2": {"on_each_member's_sign": {"agree": 2, "disagree": 0}, "on_each_pair's_order": {"agree": 1, "disagree": 0}, "mean_difference": -0.68, "mean_absolute_difference_as_percent_of_the_mean_size": 29.1, "mean_absolute_difference_in_changes_between_members_as_percent_of_their_mean_size": 58.8}, "BEEF-vdW against rev-vdW-DF2": {"on_each_member's_sign": {"agree": 2, "disagree": 0}, "on_each_pair's_order": {"agree": 1, "disagree": 0}, "mean_difference": 0.65, "mean_absolute_difference_as_percent_of_the_mean_size": 27.8, "mean_absolute_difference_in_changes_between_members_as_percent_of_their_mean_size": 141.2}}}, {"quantity": "the change of work function, in eV", "methods_and_checks": ["Plane-wave PAW DFT in VASP 6.6.1, at 0 K with no vibrations. rev-vdW-DF2 relaxed the structures, and r²SCAN+rVV10, optB88-vdW and BEEF-vdW are single points on those. This slab is thin: with four more planes, two layers' changes of work function moved by 0.10 and 0.06 eV (5 and 19%), and the energy moved by at most 0.05 eV (4%). These calculations missed our marks against measured monolayers, as their changes of work function are off by 69 to 87%, mostly too negative, and their energies are unchecked. A second, harder search of 55 random layers found a packing over 0.1 eV lower for 3 of them, by up to 0.3 eV (16%). It moved their changes of work function, which depend strongly on the packing, by about 0.14 eV (12%) on average, and by up to 1.6 eV."], "members": [{"member": "R–COOH → RCOO* + ½ H₂", "rev-vdW-DF2": -0.48, "r²SCAN+rVV10": -0.46, "optB88-vdW": -0.44, "BEEF-vdW": -0.32}, {"member": "R–SH → RS* + ½ H₂", "rev-vdW-DF2": -1.88, "r²SCAN+rVV10": -1.97, "optB88-vdW": -1.85, "BEEF-vdW": -1.78}], "agreement": {"margin": 0.3, "all methods": {"on_each_member's_sign": {"agree": 2, "disagree": 0}, "on_each_pair's_order": {"agree": 1, "disagree": 0}}, "r²SCAN+rVV10 against rev-vdW-DF2": {"on_each_member's_sign": {"agree": 2, "disagree": 0}, "on_each_pair's_order": {"agree": 1, "disagree": 0}, "mean_difference": -0.035, "mean_absolute_difference_as_percent_of_the_mean_size": 4.7, "mean_absolute_difference_in_changes_between_members_as_percent_of_their_mean_size": 7.9}, "optB88-vdW against rev-vdW-DF2": {"on_each_member's_sign": {"agree": 2, "disagree": 0}, "on_each_pair's_order": {"agree": 1, "disagree": 0}, "mean_difference": 0.035, "mean_absolute_difference_as_percent_of_the_mean_size": 3.0, "mean_absolute_difference_in_changes_between_members_as_percent_of_their_mean_size": 0.7}, "BEEF-vdW against rev-vdW-DF2": {"on_each_member's_sign": {"agree": 2, "disagree": 0}, "on_each_pair's_order": {"agree": 1, "disagree": 0}, "mean_difference": 0.13, "mean_absolute_difference_as_percent_of_the_mean_size": 11.0, "mean_absolute_difference_in_changes_between_members_as_percent_of_their_mean_size": 4.3}}}]}